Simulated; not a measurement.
{"series": "Adsorption of H2S on bare oxides", "what_changes": "the oxide", "about": "These values are gathered from the members' own records, and the series may have further members that aren't given here. A pair of members is compared in the methods that have both. The methods disagree on it if two put it in opposite orders, each by more than any stated margin, and it's otherwise too close to tell if one is within that margin. Signs are counted likewise. A percentage is null where the mean size is within the margin. Agreement between methods doesn't show that they're right.", "quantities": [{"quantity": "adsorption energy, in eV", "methods_and_checks": ["Plane-wave PAW DFT, with one adsorbate in a periodic slab's cell. A learned potential proposed the poses, r²SCAN+rVV10 relaxed the best, and the other functionals took its lowest structure, which they relaxed again on metals and left as it was elsewhere, so another form may be lower in them. Each value is for the lowest structure found in which the adsorbate stays whole, counted from the clean slab and the free adsorbate, and is negative for binding. A member that reacted in every start, or in effect in its lowest structure, is missing. Reactions weren't searched for and no barrier was calculated, so a member with no remark on a lower product may be only metastable too. Members can also differ in their cell, as each one's coverage shows, and unlike surfaces in their slab's thickness and in how fully they're ended."], "members": [{"member": "bare MgO(100)", "note": "0.7 per nm²; S bonded to the surface's Mg at 2.85 Å, hydrogen-bonded; the search also met a lower product of a reaction, at -0.65 eV in r²SCAN+rVV10; its class is unchecked against measurements", "r²SCAN+rVV10": -0.39, "rev-vdW-DF2": -0.31, "RPBE-D3": -0.41, "HSE06-D3": -0.49, "ωB97M-V": -0.28}, {"member": "bare α-Al₂O₃(0001)", "note": "0.7 per nm²; S bonded to the surface's Al at 2.44 Å, hydrogen-bonded; the search also met a lower product of a reaction, at -1.61 eV in r²SCAN+rVV10; its class is unchecked against measurements", "r²SCAN+rVV10": -1.02, "rev-vdW-DF2": -0.93, "RPBE-D3": -0.93, "HSE06-D3": -1.08, "ωB97M-V": -0.93}, {"member": "bare α-quartz SiO₂(0001), closed by siloxane bridges", "note": "0.7 per nm²; no bond to the surface; its class is unchecked against measurements", "r²SCAN+rVV10": -0.18, "rev-vdW-DF2": -0.17, "RPBE-D3": -0.21, "HSE06-D3": -0.23, "ωB97M-V": -0.19}, {"member": "bare anatase TiO₂(101)", "note": "0.9 per nm²; S bonded to the surface's Ti at 2.79 Å, hydrogen-bonded; its class is unchecked against measurements", "r²SCAN+rVV10": -0.75, "rev-vdW-DF2": -0.66, "RPBE-D3": -0.64, "HSE06-D3": -0.8, "ωB97M-V": -0.71}, {"member": "bare NiO(100)", "note": "0.7 per nm²; S bonded to the surface's Ni at 2.39 Å; its class is unchecked against measurements", "r²SCAN+rVV10": -0.68, "rev-vdW-DF2": -0.68, "RPBE-D3": -0.63, "HSE06-D3": -0.61}, {"member": "bare Cu₂O(111)", "note": "0.8 per nm²; S bonded to the surface's Cu at 2.16 Å; counted from a metastable form of the clean slab; its class is unchecked against measurements; its own record has a doubt", "r²SCAN+rVV10": -1.27, "rev-vdW-DF2": -1.2, "RPBE-D3": -1.27, "HSE06-D3": -1.35, "ωB97M-V": -1.3}, {"member": "bare β-Ga₂O₃(010)", "note": "0.7 per nm²; S bonded to the surface's Ga at 2.44 Å, hydrogen-bonded; counted from a metastable form of the clean slab; the search also met a lower product of a reaction, at -2.76 eV in r²SCAN+rVV10; its class is unchecked against measurements", "r²SCAN+rVV10": -1.07, "rev-vdW-DF2": -0.95, "RPBE-D3": -0.84, "HSE06-D3": -1.05, "ωB97M-V": -0.9}, {"member": "bare bixbyite Y₂O₃(111)", "note": "0.5 per nm²; hydrogen-bonded; the search also met a lower product of a reaction, at -2.72 eV in r²SCAN+rVV10; its class is unchecked against measurements", "r²SCAN+rVV10": -0.42, "rev-vdW-DF2": -0.35, "RPBE-D3": -0.39, "HSE06-D3": -0.5, "ωB97M-V": -0.36}, {"member": "bare monoclinic ZrO₂(-111)", "note": "0.8 per nm²; S bonded to the surface's Zr at 2.85 Å, hydrogen-bonded; the search also met a lower product of a reaction, at -1.52 eV in r²SCAN+rVV10; its class is unchecked against measurements", "r²SCAN+rVV10": -0.84, "rev-vdW-DF2": -0.75, "RPBE-D3": -0.67, "HSE06-D3": -0.89, "ωB97M-V": -0.79}, {"member": "bare α-MoO₃(010)", "note": "0.8 per nm²; no bond to the surface; its class is unchecked against measurements", "r²SCAN+rVV10": -0.24, "rev-vdW-DF2": -0.19, "RPBE-D3": -0.19, "HSE06-D3": -0.24, "ωB97M-V": -0.22}, {"member": "bare bixbyite In₂O₃(111)", "note": "0.6 per nm²; S bonded to the surface's In at 2.82 Å, hydrogen-bonded; the search also met a lower product of a reaction, at -2.35 eV in r²SCAN+rVV10; its class is unchecked against measurements", "r²SCAN+rVV10": -0.71, "rev-vdW-DF2": -0.6, "RPBE-D3": -0.55, "HSE06-D3": -0.72, "ωB97M-V": -0.64}, {"member": "bare hexagonal La₂O₃(0001)", "note": "0.8 per nm²; S bonded to the surface's La at 3.30 Å, hydrogen-bonded; the search also met a lower product of a reaction, at -1.29 eV in r²SCAN+rVV10; its class is unchecked against measurements", "r²SCAN+rVV10": -0.45, "rev-vdW-DF2": -0.37, "RPBE-D3": -0.36, "HSE06-D3": -0.54, "ωB97M-V": -0.38}, {"member": "bare monoclinic HfO₂(-111)", "note": "0.8 per nm²; S bonded to the surface's Hf at 2.80 Å, hydrogen-bonded; the search also met a lower product of a reaction, at -1.61 eV in r²SCAN+rVV10; its class is unchecked against measurements", "r²SCAN+rVV10": -0.9, "rev-vdW-DF2": -0.8, "RPBE-D3": -0.73, "HSE06-D3": -0.94, "ωB97M-V": -0.85}, {"member": "bare monoclinic WO₃(001)", "note": "0.9 per nm²; S bonded to the surface's W at 2.82 Å, hydrogen-bonded; its class is unchecked against measurements", "r²SCAN+rVV10": -0.88, "rev-vdW-DF2": -0.78, "RPBE-D3": -0.69, "HSE06-D3": -0.9, "ωB97M-V": -0.79}], "agreement": {"margin": 0.05, "all methods": {"on_each_member's_sign": {"agree": 14, "disagree": 0}, "on_each_pair's_order": {"agree": 76, "disagree": 1, "too_close_to_tell": 14}}, "rev-vdW-DF2 against r²SCAN+rVV10": {"on_each_member's_sign": {"agree": 14, "disagree": 0}, "on_each_pair's_order": {"agree": 81, "disagree": 0, "too_close_to_tell": 10}, "mean_difference": 0.0757, "mean_absolute_difference_as_percent_of_the_mean_size": 10.8, "mean_absolute_difference_in_changes_between_members_as_percent_of_their_mean_size": 9.9}, "RPBE-D3 against r²SCAN+rVV10": {"on_each_member's_sign": {"agree": 14, "disagree": 0}, "on_each_pair's_order": {"agree": 78, "disagree": 0, "too_close_to_tell": 13}, "mean_difference": 0.0921, "mean_absolute_difference_as_percent_of_the_mean_size": 14.2, "mean_absolute_difference_in_changes_between_members_as_percent_of_their_mean_size": 25.5}, "HSE06-D3 against r²SCAN+rVV10": {"on_each_member's_sign": {"agree": 14, "disagree": 0}, "on_each_pair's_order": {"agree": 81, "disagree": 0, "too_close_to_tell": 10}, "mean_difference": -0.0386, "mean_absolute_difference_as_percent_of_the_mean_size": 7.3, "mean_absolute_difference_in_changes_between_members_as_percent_of_their_mean_size": 13.9}, "ωB97M-V against r²SCAN+rVV10": {"on_each_member's_sign": {"agree": 13, "disagree": 0}, "on_each_pair's_order": {"agree": 70, "disagree": 0, "too_close_to_tell": 8}, "mean_difference": 0.06, "mean_absolute_difference_as_percent_of_the_mean_size": 9.4, "mean_absolute_difference_in_changes_between_members_as_percent_of_their_mean_size": 14.6}}}]}